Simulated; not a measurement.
{"property": "how strain changes a point defect's energies", "host": "silicon", "formula": "Si", "defect": "As on a site of Si paired with a vacancy of Si", "symbol": "As_Si–v_Si", "method": "Plane-wave PAW DFT, in a supercell of 256 sites with one k-point away from Γ, Gaussian smearing of 0.01 eV and no symmetry, at 0 K and without vibrations, dispersion or spin–orbit coupling. Each charge starts from its own lowest site, structure and spin, which a search of many sites, rebonded shapes and random moves had found in r²SCAN and HSE06, without strain and with an older build. Other low shapes or spins were tried again here, and any that came lower was taken. HSE06 relaxed the atoms to 0.005 eV/Å without strain, and to 0.01 at each strain of the series. DD-r²SCAN, r²SCAN and HSEsol each moved the atoms again, without strain. Each method has its own lattice and elastic constants, and its cutoff's middle is 390 eV in HSE06, 450 eV in DD-r²SCAN, 450 eV in r²SCAN and 570 eV in HSEsol. DD-r²SCAN is a dielectric-dependent global hybrid on r²SCAN, whose 8.5% of exact exchange is the inverse of r²SCAN's optical permittivity. G₀W₀ gives only the slope of the host's gap, on r²SCAN's orbitals and lattice and among 6×6×6 k-points, and warned that its gap or screening isn't converged. Each relaxed cell was searched for lower electronic states, with an open shell's net spin held. A strained one starts from the unstrained structure and magnetic order, so another form may come lower under strain. Dipoles come from the stress less the perfect supercell's, averaged over the defect's own symmetry. Charged formation energies have Kumagai and Oba's correction, with r²SCAN's static permittivity and its slope in the strain. Their dipoles take the band edge's own slope, in place of the program's estimated offset.", "known_error": "Against measurements, and as a share of their mean size, HSE06 missed the volumes of 12 dopants in Si, Ge, GaAs and diamond by 20% on average, the pressure shifts of 16 levels in Si, Ge, GaAs and InP by 19%, and the traceless dipoles of 6 defects in Si and diamond by 26%, with every clear sign right. Most of those levels' shifts are largely the band's own. No other host was checked, and so no oxide or nitride.", "definitions": "Strain and stress are positive in tension. The conventional cell's a lies along x and its b in the plane of x and y, and tensors are listed as xx, yy, zz, yz, xz and xy. The elastic dipole is minus the formation energy's slope in the strain, with the atoms' chemical potentials fixed. The relaxation volume is that energy's slope in the pressure, where 1 Å³ is 6.24 meV/GPa. It's the crystal's change of volume at a fixed number of sites. An atom's listed neighbours are only its nearest, and may leave out bonds that are over about a tenth longer. So these volumes and the series leave out the new site that a vacancy's atom may take elsewhere, which its formation volume and enthalpy would include. A charged defect's values depend on where its electrons go, and have the Fermi level tied to the valence band's top unless they name the conduction band. Where a strain splits either edge, dipoles and slopes take its mean, while the series takes the highest valence state and the lowest conduction one. Under biaxial strain the crystal is a film on the named plane with a free face, and under uniaxial stress a bar along the named direction with free sides, both by linear elasticity. Slopes are for the printed orientation under each equivalent plane or direction. The series takes at each sign the one that lowers the energy most, as if the defect could turn. Each charge is oriented and turned by itself, so the difference of two charges' printed slopes needn't be a level's.", "notes": ["At the charge -1: Another spin lay close in the search, so the spin is uncertain.", "DD-r²SCAN has no value for the charge +1, since an atom moved 0.37 Å from HSE06's structure.", "r²SCAN has no value for the charge +1, since an atom moved 0.37 Å from HSE06's structure.", "In HSE06 a first series tipped the charge +1 into a form that is 0.01 eV lower even without strain, and all its values are for that form.", "At a biaxial strain of -2% in HSE06, the charge -1 may have changed its form, as an atom moved 0.38 Å and its energy is 17 meV lower than the stresses account for.", "At a uniaxial strain of -1% in HSE06, the charge -1 may have changed its form, as an atom moved 0.39 Å."], "host_crystal": {"space_group": "Fd-3m", "a_b_c_Å": {"HSE06": [5.439, 5.439, 5.439], "DD-r²SCAN": [5.438, 5.438, 5.438], "r²SCAN": [5.444, 5.444, 5.444], "HSEsol": [5.415, 5.415, 5.415]}, "volume_per_atom_Å3": {"HSE06": 20.11, "DD-r²SCAN": 20.1, "r²SCAN": 20.17, "HSEsol": 19.85}, "bulk_modulus_GPa": {"HSE06": 98, "DD-r²SCAN": 99, "r²SCAN": 97, "HSEsol": 101}, "elastic_constants_in_HSE06_GPa": {"C11": 169, "C12": 63, "C44": 81}, "band_gap_eV": {"HSE06": 1.14, "DD-r²SCAN": 1.13, "r²SCAN": 0.77, "HSEsol": 1.04}, "gap_under_pressure_meV_per_GPa": {"HSE06": -17.8, "DD-r²SCAN": -17.0, "r²SCAN": -17.7, "HSEsol": -17.0, "G₀W₀": -15.4}, "dipole_to_add_per_unit_charge_for_the_conduction_band_in_HSE06_eV": [-1.7, -1.7, -1.7, 0.0, 0.0, 0.0]}, "states": [{"charge": 1, "net_spin_μB": 0, "structure_in_HSE06": {"point_group_within_0.04_Å": "m", "in_words": "One As has 3 Si at 2.39 to 2.41 Å, and lies 0.16 Å from a site of Si, which in the perfect crystal has 4 neighbours at a mean 2.35 Å. A site of Si, which in the perfect crystal has 4 neighbours at a mean 2.35 Å, is empty, with 2 Si at 2.04 to 2.05 Å, 1 As at 2.20 Å and 1 Si at 2.62 Å from its middle. The host's other largest moves are Si by 0.41 Å and Si by 0.41 Å.", "nearest_atoms_Å": ["As -0.63 -0.63 0.65", "Si 1.74 -0.41 -2.02", "Si -0.41 1.74 -2.02", "Si 0.56 -2.11 2.10", "Si -2.11 0.56 2.10", "Si -2.09 -2.09 -0.59", "Si 2.15 2.15 0.85"]}, "Bader_charges_and_volumes_in_HSE06": "As -0.97 e and 29.8 Å³", "elastic_dipole_eV": {"HSE06": [-9.8, -9.8, -1.7, -3.9, -3.9, 8.1], "HSEsol": [-11.3, -11.3, -2.9, -4.1, -4.1, 8.3]}, "relaxation_volume_Å3": {"HSE06": -11.6, "HSEsol": -13.5}, "relaxation_volume_with_the_Fermi_level_at_the_conduction_band_Å3": {"HSE06": -14.5, "HSEsol": -16.2}, "slopes_of_the_formation_energy": {"meV_per_%_of_biaxial_strain": {"(0 0 1)": {"HSE06": 183, "HSEsol": 204}, "(0 1 0), (1 0 0)": {"HSE06": 43, "HSEsol": 55}}, "meV_per_%_of_strain_under_uniaxial_stress": {"[1 1 0]": {"HSE06": 0, "HSEsol": 6}, "[1 -1 0]": {"HSE06": 172, "HSEsol": 183}, "[1 0 -1], [0 1 -1]": {"HSE06": -21, "HSEsol": -18}, "[0 1 1], [1 0 1]": {"HSE06": 61, "HSEsol": 69}}}}, {"charge": 0, "net_spin_μB": 1, "structure_in_HSE06": {"point_group_within_0.04_Å": "m", "in_words": "One As has 3 Si at 2.39 to 2.41 Å, and lies 0.16 Å from a site of Si, which in the perfect crystal has 4 neighbours at a mean 2.35 Å. A site of Si, which in the perfect crystal has 4 neighbours at a mean 2.35 Å, is empty, with 2 Si at 1.99 Å, 1 As at 2.19 Å and 1 Si at 2.40 Å from its middle. The host's other largest moves are Si by 0.49 Å, Si by 0.49 Å, Si by 0.31 Å and Si by 0.31 Å. The largest moments, in μB, are 0.46 on Si.", "nearest_atoms_Å": ["As -0.63 -0.63 0.64", "Si 1.67 -0.36 -2.02", "Si -0.36 1.67 -2.02", "Si 0.57 -2.09 2.11", "Si -2.09 0.57 2.11", "Si 2.02 2.02 0.73", "Si -2.09 -2.09 -0.58", "Si -1.87 3.14 -0.67", "Si 3.14 -1.87 -0.67"]}, "Bader_charges_and_volumes_in_HSE06": "As -0.96 e and 29.1 Å³", "elastic_dipole_eV": {"HSE06": [-12.6, -12.6, -2.8, -2.0, -2.0, 10.3], "DD-r²SCAN": [-11.7, -11.7, -2.1, -2.0, -2.0, 10.0], "r²SCAN": [-11.2, -11.2, -2.2, -2.1, -2.1, 9.5], "HSEsol": [-13.9, -13.9, -4.2, -2.2, -2.2, 10.3]}, "relaxation_volume_Å3": {"HSE06": -15.2, "DD-r²SCAN": -13.8, "r²SCAN": -13.6, "HSEsol": -16.9}, "slopes_of_the_formation_energy": {"meV_per_%_of_biaxial_strain": {"(0 0 1)": {"HSE06": 230, "DD-r²SCAN": 219, "r²SCAN": 208, "HSEsol": 245}, "(0 1 0), (1 0 0)": {"HSE06": 60, "DD-r²SCAN": 53, "r²SCAN": 52, "HSEsol": 74}}, "meV_per_%_of_strain_under_uniaxial_stress": {"[1 1 0]": {"HSE06": -2, "DD-r²SCAN": -4, "r²SCAN": -4, "HSEsol": 4}, "[1 -1 0]": {"HSE06": 217, "DD-r²SCAN": 209, "r²SCAN": 199, "HSEsol": 224}, "[1 0 -1], [0 1 -1]": {"HSE06": 7, "DD-r²SCAN": 3, "r²SCAN": 2, "HSEsol": 11}, "[0 1 1], [1 0 1]": {"HSE06": 50, "DD-r²SCAN": 46, "r²SCAN": 46, "HSEsol": 58}}}}, {"charge": -1, "net_spin_μB": 0, "structure_in_HSE06": {"point_group_within_0.04_Å": "m", "in_words": "One As has 3 Si at 2.39 to 2.40 Å, and lies 0.15 Å from a site of Si, which in the perfect crystal has 4 neighbours at a mean 2.35 Å. A site of Si, which in the perfect crystal has 4 neighbours at a mean 2.35 Å, is empty, with 1 Si at 1.63 Å, 2 Si at 2.08 Å and 1 As at 2.21 Å from its middle. The host's other largest moves are Si by 0.79 Å, Si by 0.40 Å and Si by 0.40 Å.", "nearest_atoms_Å": ["As -0.64 0.64 -0.64", "Si 1.67 -1.67 -0.09", "Si -0.46 -2.04 1.71", "Si 2.04 0.46 1.70", "Si -2.10 2.10 0.57", "Si -2.10 -0.59 -2.08", "Si 0.59 2.10 -2.08"]}, "Bader_charges_and_volumes_in_HSE06": "As -0.97 e and 28.4 Å³", "elastic_dipole_eV": {"HSE06": [-11.2, -11.2, -19.0, -8.6, 8.6, 2.1], "DD-r²SCAN": [-10.3, -10.3, -18.4, -8.5, 8.5, 2.0], "r²SCAN": [-9.9, -9.9, -17.8, -8.3, 8.3, 2.0], "HSEsol": [-12.4, -12.4, -20.1, -8.6, 8.6, 2.1]}, "relaxation_volume_Å3": {"HSE06": -22.5, "DD-r²SCAN": -21.1, "r²SCAN": -20.8, "HSEsol": -23.7}, "relaxation_volume_with_the_Fermi_level_at_the_conduction_band_Å3": {"HSE06": -19.7, "DD-r²SCAN": -18.4, "r²SCAN": -18.0, "HSEsol": -21.0}, "slopes_of_the_formation_energy": {"meV_per_%_of_biaxial_strain": {"(0 0 1)": {"HSE06": 82, "DD-r²SCAN": 72, "r²SCAN": 69, "HSEsol": 94}, "(0 1 0), (1 0 0)": {"HSE06": 219, "DD-r²SCAN": 211, "r²SCAN": 205, "HSEsol": 229}}, "meV_per_%_of_strain_under_uniaxial_stress": {"[1 1 0]": {"HSE06": 16, "DD-r²SCAN": 12, "r²SCAN": 11, "HSEsol": 21}, "[1 -1 0]": {"HSE06": 61, "DD-r²SCAN": 55, "r²SCAN": 53, "HSEsol": 66}, "[1 0 -1], [0 1 1]": {"HSE06": 194, "DD-r²SCAN": 190, "r²SCAN": 184, "HSEsol": 199}, "[1 0 1], [0 1 -1]": {"HSE06": 11, "DD-r²SCAN": 8, "r²SCAN": 8, "HSEsol": 14}}}}], "levels": [{"transition": "(+1/0)", "above_the_valence_band_eV": {"HSE06": 0.2, "HSEsol": 0.17}, "growth_of_its_distance_from_the_valence_band_meV_per_GPa": {"HSE06": -22, "HSEsol": -21}, "growth_of_its_distance_from_the_conduction_band_meV_per_GPa": {"HSE06": 5, "HSEsol": 4}}, {"transition": "(0/-1)", "above_the_valence_band_eV": {"HSE06": 0.8, "DD-r²SCAN": 0.81, "r²SCAN": 0.6, "HSEsol": 0.7}, "growth_of_its_distance_from_the_valence_band_meV_per_GPa": {"HSE06": -46, "DD-r²SCAN": -45, "r²SCAN": -45, "HSEsol": -43}, "growth_of_its_distance_from_the_conduction_band_meV_per_GPa": {"HSE06": 28, "DD-r²SCAN": 28, "r²SCAN": 27, "HSEsol": 26}}], "agreement_of_the_methods": "Each of the defect's volumes and slopes has 2 to 4 methods. Of the 25 that aren't close to zero, they agree on every sign, and their range is a median 14% of the largest size. They agree on the order of the charges' volumes.", "series_in_HSE06": {"hydrostatic_pressure": {"volume_change_%": [-1.5, 0.0, 1.5], "pressure_GPa": [1.52, 0.0, -1.42], "band_gap_eV": [1.109, 1.136, 1.162], "charge_+1": {"change_in_formation_energy_meV": [-121, 0, 89], "the_same_at_the_conduction_band_meV": [-148, 0, 115], "mean_distance_from_As_to_its_3_nearest_Si_Å": [2.389, 2.398, 2.408], "mean_distance_from_an_empty_site_of_Si_to_its_neighbours_Å": [2.177, 2.228, 2.289]}, "charge_0": {"change_in_formation_energy_meV": [-153, 0, 126], "mean_distance_from_As_to_its_3_nearest_Si_Å": [2.388, 2.397, 2.407], "mean_distance_from_an_empty_site_of_Si_to_its_neighbours_Å": [2.1, 2.143, 2.186]}, "charge_-1": {"change_in_formation_energy_meV": [-220, 0, 194], "mean_distance_from_As_to_its_3_nearest_Si_Å": [2.386, 2.395, 2.404], "mean_distance_from_an_empty_site_of_Si_to_its_neighbours_Å": [1.967, 1.999, 2.034]}, "(+1/0)_above_the_valence_band_eV": [0.164, 0.196, 0.234], "(0/-1)_above_the_valence_band_eV": [0.728, 0.796, 0.863]}, "biaxial_strain_on_(0 0 1)_unless_another_is_named": {"strain_%": [-2.0, -1.0, 0.0, 1.0, 2.0], "stress_GPa": [-3.92, -1.9, 0.0, 1.8, 3.49], "volume_change_per_unit_strain": 1.26, "band_gap_eV": [0.89, 1.015, 1.136, 0.965, 0.799], "rise_of_the_valence_top_beyond_its_mean_slope_meV": [97, 46, 0, 86, 169], "what_spin–orbit_coupling_would_add_to_that_rise_meV": [0, 0, 0, -14, -16], "charge_+1": {"plane": ["(0 0 1)", "(0 0 1)", null, "(0 1 0)", "(0 1 0)"], "change_in_formation_energy_meV": [-423, -178, 0, 108, 181], "the_same_at_the_conduction_band_meV": [-669, -299, 0, -63, -156], "mean_distance_from_As_to_its_3_nearest_Si_Å": [2.39, 2.392, 2.398, 2.407, 2.415], "mean_distance_from_an_empty_site_of_Si_to_its_neighbours_Å": [2.158, 2.191, 2.228, 2.27, 2.308]}, "charge_0": {"plane": ["(0 0 1)", "(0 0 1)", null, "(0 1 0)", "(0 1 0)"], "change_in_formation_energy_meV": [-556, -254, 0, 43, 57], "mean_distance_from_As_to_its_3_nearest_Si_Å": [2.386, 2.391, 2.397, 2.406, 2.414], "mean_distance_from_an_empty_site_of_Si_to_its_neighbours_Å": [2.084, 2.112, 2.143, 2.179, 2.216]}, "charge_-1": {"plane": ["(0 1 0)", "(0 1 0)", null, "(0 0 1)", "(0 0 1)"], "change_in_formation_energy_meV": [-669, -293, 0, -17, -60], "mean_distance_from_As_to_its_3_nearest_Si_Å": [2.384, 2.388, 2.395, 2.403, 2.412], "mean_distance_from_an_empty_site_of_Si_to_its_neighbours_Å": [1.995, 1.985, 1.999, 2.034, 2.073]}, "(+1/0)_above_the_valence_band_eV": [0.063, 0.12, 0.196, 0.131, 0.072], "(0/-1)_above_the_valence_band_eV": [0.682, 0.757, 0.796, 0.735, 0.679]}, "uniaxial_stress_along_[1 1 0]_unless_another_is_named": {"strain_%": [-1.0, 0.0, 1.0], "stress_GPa": [-1.76, 0.0, 1.7], "volume_change_per_unit_strain": 0.59, "band_gap_eV": [1.027, 1.136, 1.048], "rise_of_the_valence_top_beyond_its_mean_slope_meV": [74, 0, 40], "what_spin–orbit_coupling_would_add_to_that_rise_meV": [-13, 0, -5], "charge_+1": {"direction": ["[1 -1 0]", null, "[1 0 -1]"], "change_in_formation_energy_meV": [-114, 0, 12], "the_same_at_the_conduction_band_meV": [-223, 0, -76], "mean_distance_from_As_to_its_3_nearest_Si_Å": [2.392, 2.398, 2.4], "mean_distance_from_an_empty_site_of_Si_to_its_neighbours_Å": [2.214, 2.228, 2.243]}, "charge_0": {"direction": ["[1 -1 0]", null, "[1 1 0]"], "change_in_formation_energy_meV": [-227, 0, -10], "mean_distance_from_As_to_its_3_nearest_Si_Å": [2.392, 2.397, 2.398], "mean_distance_from_an_empty_site_of_Si_to_its_neighbours_Å": [2.13, 2.143, 2.159]}, "charge_-1": {"direction": ["[1 0 -1]", null, "[1 0 1]"], "change_in_formation_energy_meV": [-303, 0, -37], "mean_distance_from_As_to_its_3_nearest_Si_Å": [2.392, 2.395, 2.396], "mean_distance_from_an_empty_site_of_Si_to_its_neighbours_Å": [2.029, 1.999, 2.012]}, "(+1/0)_above_the_valence_band_eV": [0.083, 0.196, 0.174], "(0/-1)_above_the_valence_band_eV": [0.719, 0.796, 0.768]}}, "run_times": ["r²SCAN relaxation and search for lower states of the perfect supercell, in the DFT code (256 atoms): 158 s on 16 vCPUs (AMD EPYC).", "r²SCAN relaxation, in the DFT code, 9 runs (255 atoms): 154 to 875 s each on 8 vCPUs (AMD EPYC, Intel Xeon).", "HSE06 relaxation and search for lower states of the perfect supercell, in the DFT code (256 atoms): 30 s on one H200.", "HSE06 relaxation and search for lower states, in the DFT code, 5 runs (255 atoms): 38 to 51 s each on one H200.", "HSE06 relaxations and searches for lower states under strain of the perfect supercell, in the DFT code, 3 runs (256 atoms): 59 to 105 s each on one H100.", "HSE06 relaxations and searches for lower states under strain of the perfect supercell, in the DFT code, 4 runs (256 atoms): 56 to 65 s each on one H200.", "HSE06 relaxations and searches for lower states under strain, in the DFT code, 4 runs (255 atoms): 245 to 306 s each on one H200.", "HSE06 relaxation, in the DFT code, 2 runs (255 atoms): 13 to 18 s each on one H200.", "DD-r²SCAN relaxation and search for lower states of the perfect supercell, in the DFT code (256 atoms): 47 s on one H200.", "DD-r²SCAN relaxation and search for lower states, in the DFT code, 3 runs (255 atoms): 51 to 66 s each on one H200.", "r²SCAN relaxation and search for lower states, in the DFT code, 3 runs (255 atoms): 220 to 585 s each on 16 vCPUs (AMD EPYC, Intel Xeon).", "HSEsol relaxation and search for lower states of the perfect supercell, in the DFT code (256 atoms): 53 s on one H200.", "HSEsol relaxation and search for lower states, in the DFT code, 3 runs (255 atoms): 65 to 69 s each on one H200."]}